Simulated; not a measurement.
{"material": "P-43m Cu₃VSe₄(100) on P4₂/nmc HfO₂(001)", "family": "junctions of semiconductors and insulators", "design": {"substrate": "HfO2 P4_2/nmc", "film": "Cu3VSe4", "fit": 1}, "method": "One abrupt interface between two stoichiometric slabs in vacuum, at 0 K, with the film strained to the substrate. Indices are on the axes of each space group's standard setting. Each crystal was relaxed beforehand in r²SCAN+rVV10 in VASP. The learned potential PET-MAD ranked its faces and endings, and with D3 chose the arrangement, and but for magnetic metals and some other magnets set the film's thinning and inner displacements and each slab's far face, which DFT holds as they are. r²SCAN+rVV10 in our DFT code (PAW, 480 eV, dipole correction) relaxed up to 6 Å on each side of the interface, and the same atoms of each slab alone, for up to three pairs of endings. The values are those of the pair with the highest work of separation less the cost of its two cuts, which is the potential's less what the bare slabs gain in DFT. That pair's bare film is then compared, by its shape, with a table, made once beforehand, of the substrates that this library's calculations relaxed for the same cut of its face. Here the most like of them lies clearly above the lowest in a cell that tiles this one, of those with no more paired anions. So the film is also started from that lowest slab, strained to fit, and relaxed and run in the same way as the search's. It ends 0.21 J/m² lower, so the work of separation, the film's bare levels and the dipole are that film's. The field that carries the film's band edges to the interface in the joined cell is still fitted with the search's own film. Band edges are those of the unstrained bulk crystals in HSE06, plus any spin–orbit shift, lined up by the atoms' potentials in each slab's middle, and followed to the interface along any field there. The spin–orbit shifts of HfO₂ and Cu₃VSe₄ are from r²SCAN in VASP.", "check_against_measurements": {"summary": "The valence offsets were compared with published measurements on 103 pairs, whatever face was measured, and the conduction offsets on 40, many of them derived from measured gaps. They were 0.91 and 0.93 eV off (root mean square). Half of the valence offsets were within 0.38 eV, but 19 missed by over 1 eV, and the worst by 3.9 eV. Sorted afterwards, those with a face that is said to be made neutral by a partly filled plane, or with a warning of a field, did no better than predicting no change, and those with a gap of over 6 eV were about 1.2 eV off. The work and the dipole are unchecked. About a fifth of the library was added after this comparison: most of its magnets, ordered alloys and semimetals, every crystal of over 24 atoms, and those with Pr, Nd or a noble gas.", "properties": {"valence offset": {"bar": "missed, with a mean error in a change of 0.92 eV, against a bar of 0.35 and 1.76 for predicting no change", "least_change_taken_as_resolved": "0.95 eV"}, "conduction offset": {"bar": "missed, with a mean error in a change of 0.70 eV, against a bar of 0.35 and 1.42 for predicting no change", "least_change_taken_as_resolved": "0.95 eV"}}}, "warnings": ["Nothing tests how far the two crystals would react in time, or whether this interface could be grown. Other faces, endings or oxygen contents can give very different values."], "caution": "Some of these results are doubtful; see the notes after them.", "substrate": {"formula": "HfO2", "space_group": "P4_2/nmc", "lattice_lengths_A": [3.564, 3.564, 5.152], "face": "(001)", "cells_in_the_ending": 1, "outer_planes_before_relaxing": "O, Hf at 1.0 Å, O at 2.1 Å, O at 2.6 Å", "on_the_relaxed_bare_face": "each element's outermost atom lies at a depth of 0.0 Å for O and 0.9 Å for Hf", "hse06_gap_eV": 6.3, "r2scan_rvv10_gap_without_spin_orbit_coupling_eV": 5.16, "spin_orbit_coupling_included": true, "bare_ionisation_energy_eV": 9.08, "bare_electron_affinity_eV": 2.77}, "film": {"formula": "Cu3VSe4", "space_group": "P-43m", "lattice_lengths_A": [5.546, 5.546, 5.546], "face": "(100)", "cells_in_the_ending": 2, "outer_planes_before_relaxing": "Cu, Se₄ at 1.4 Å, Cu₄V₂ at 2.8 Å", "on_the_relaxed_bare_face": "each element's outermost atom lies at a depth of 0.0 Å for Se, 1.2 Å for Cu and 1.4 Å for V", "note": "The lattice lengths are the unstrained crystal's, and the bare levels the strained film's.", "hse06_gap_eV": 1.7, "r2scan_rvv10_gap_without_spin_orbit_coupling_eV": 0.99, "spin_orbit_coupling_included": true, "bare_ionisation_energy_eV": 5.9, "bare_electron_affinity_eV": 4.21}, "fit": "2 cells of Cu₃VSe₄(100) on 5 of HfO₂(001), with [011] along [120], in 63.5 Å² and 169 atoms; the film is strained by +1.6% and +1.6% in the plane and −0.8% along its normal", "values": {"valence_offset_eV": null, "conduction_offset_eV": null, "work_of_separation_J_per_m2": 0.34, "shortest_distance_across_A": 1.89, "interface_dipole_eV": null, "alignment": null}, "standard_errors": {}, "definitions": {"valence_offset_eV": "The film's valence edge less the substrate's.", "conduction_offset_eV": "The film's conduction edge less the substrate's.", "work_of_separation_J_per_m2": "The energy to part the interface into two relaxed slabs, with the film still strained.", "shortest_distance_across_A": "The shortest distance between an atom of the substrate and one of the film.", "interface_dipole_eV": "How far joining raises the film's levels against the substrate's, from where a common vacuum level puts them."}, "search": ["the learned potential PET-MAD, with D3's dispersion, relaxed 32 placings, and has a work of separation of 0.67 J/m² for this one, against its own bare slabs", "HfO₂ ends, before relaxing and in one cell of its face, in O, Hf at 1.0 Å, O at 2.1 Å, O at 2.6 Å", "Cu₃VSe₄(100) is made neutral by a partly filled outer plane, and ends, before relaxing and in 2 cells of its face, in Cu, Se₄ at 1.4 Å, Cu₄V₂ at 2.8 Å"], "other_endings": [], "bonding": "shortest distance across 1.89 Å (Cu–O, the film's atom first); contacts within 1.17 times their covalent radii and 0.7 Å of both atoms' shortest: Cu–O 1.6 per nm² at 1.89 Å", "structure": {"cell_A": [[3.564, 7.128, 0.0], [-7.128, 3.564, 0.0], [0.0, 0.0, 56.0]], "symbols": "O Hf O O Hf O O Hf O O Hf O O Hf O O Hf O O Hf O O Hf O O Hf O O Hf O O Hf O O Hf O O Hf O O Hf O O Hf O O Hf O O Hf O O Hf O O Hf O O Hf O O Hf O O Hf O O Hf O O Hf O O Hf O O Hf O O Hf O O Hf O O Hf O O Hf O O Hf O O Hf O O Hf O O Hf O O Hf O Cu Se Se Se Se Cu Cu V Cu Cu V Se Se Se Se Cu Cu Se Se Se Se Cu Cu V Cu Cu V Se Se Se Se Cu Cu Se Se Se Se Cu Cu V Cu Cu V Se Se Se Se Cu Cu Se Se Se Se Cu Cu V Cu Cu V Se Se Se Se Cu", "substrate_atoms": 105, "positions_from_the_learned_potential_A": [[-1.81, 3.57, 7.56], [-1.8, 5.35, 8.5], [-3.59, 5.36, 9.44], [-1.8, 3.57, 10.17], [-3.59, 3.56, 11.14], [-3.57, 5.35, 12.14], [-1.78, 3.56, 12.74], [-1.78, 5.35, 13.75], [-3.56, 5.35, 14.79], [-1.78, 3.56, 15.29], [-3.56, 3.56, 16.33], [-3.56, 5.35, 17.37], [-1.78, 3.56, 17.87], [-1.78, 5.35, 18.9], [-3.57, 5.37, 19.95], [-1.79, 3.6, 20.53], [-3.56, 3.61, 21.5], [-3.68, 5.37, 22.53], [-1.97, 3.59, 23.26], [-2.01, 5.36, 24.19], [-3.75, 5.38, 25.17], [-1.81, 7.14, 7.56], [-1.8, 8.92, 8.5], [-3.59, 8.92, 9.44], [-1.8, 7.14, 10.17], [-3.59, 7.13, 11.14], [-3.57, 8.91, 12.14], [-1.78, 7.13, 12.74], [-1.78, 8.91, 13.75], [-3.56, 8.91, 14.79], [-1.78, 7.13, 15.29], [-3.56, 7.13, 16.33], [-3.56, 8.91, 17.37], [-1.78, 7.13, 17.87], [-1.78, 8.91, 18.9], [-3.56, 8.95, 19.93], [-1.8, 7.16, 20.52], [-3.56, 7.15, 21.51], [-3.71, 8.93, 22.49], [-1.94, 7.12, 23.23], [-1.84, 8.94, 24.06], [-3.72, 8.94, 25.03], [-5.37, 3.57, 7.56], [-5.37, 5.35, 8.5], [-0.02, 1.79, 9.44], [-5.37, 3.57, 10.17], [3.54, 7.13, 11.14], [-0.0, 1.78, 12.14], [-5.34, 3.56, 12.74], [-5.35, 5.35, 13.75], [0.0, 1.78, 14.79], [-5.35, 3.56, 15.29], [0.0, 0.0, 16.33], [0.0, 1.78, 17.37], [-5.35, 3.56, 17.87], [-5.35, 5.35, 18.9], [0.0, 1.83, 19.95], [-5.36, 3.61, 20.52], [0.0, 0.03, 21.51], [-0.2, 1.81, 22.52], [-5.54, 3.62, 23.24], [-5.51, 5.37, 24.19], [-0.13, 1.8, 25.17], [1.76, 3.57, 7.56], [1.76, 5.35, 8.5], [-0.02, 5.36, 9.44], [1.76, 3.57, 10.17], [-0.02, 3.56, 11.14], [-0.0, 5.35, 12.14], [-5.34, 7.13, 12.74], [1.78, 5.35, 13.75], [-0.0, 5.35, 14.79], [1.78, 3.56, 15.29], [0.0, 3.56, 16.33], [-0.0, 5.35, 17.37], [1.78, 3.56, 17.87], [1.78, 5.35, 18.9], [-0.0, 5.39, 19.93], [1.78, 3.6, 20.51], [0.01, 3.56, 21.49], [-0.04, 5.36, 22.47], [1.61, 3.56, 23.22], [1.54, 5.37, 24.07], [-0.18, 5.37, 25.07], [1.76, 7.14, 7.56], [-1.8, 1.79, 8.5], [-0.02, 8.92, 9.44], [1.76, 7.14, 10.17], [-0.02, 7.13, 11.14], [-0.0, 8.91, 12.14], [1.78, 7.13, 12.74], [-1.78, 1.78, 13.75], [-3.56, 1.78, 14.79], [1.78, 7.13, 15.29], [0.0, 7.13, 16.33], [-3.56, 1.78, 17.37], [1.78, 7.13, 17.87], [-1.78, 1.78, 18.9], [-3.56, 1.81, 19.93], [1.78, 7.17, 20.52], [0.0, 7.16, 21.49], [-0.25, 8.95, 22.47], [1.57, 7.19, 23.23], [-1.87, 1.82, 24.18], [-0.13, 8.94, 25.07], [-1.98, 3.64, 48.44], [-0.21, 2.76, 47.3], [-3.74, 4.52, 47.29], [-2.08, 8.15, 47.34], [1.69, 6.26, 47.34], [-1.12, 0.94, 45.98], [0.7, 4.58, 45.97], [-1.98, 3.64, 45.91], [-2.83, 6.35, 45.98], [-4.66, 2.71, 45.97], [-3.76, 8.99, 46.0], [-1.12, 5.37, 44.61], [-2.84, 1.91, 44.62], [-6.46, 3.58, 44.64], [-4.62, 7.26, 44.64], [-1.98, 3.64, 43.21], [-3.76, 8.99, 43.21], [-0.25, 2.78, 41.8], [-3.71, 4.49, 41.8], [-2.03, 8.13, 41.8], [1.64, 6.28, 41.8], [-1.09, 0.96, 40.47], [0.7, 4.53, 40.45], [-1.97, 3.64, 40.46], [-2.87, 6.31, 40.47], [-4.65, 2.75, 40.45], [-3.76, 8.99, 40.46], [-1.12, 5.37, 39.12], [-2.83, 1.91, 39.12], [-6.47, 3.59, 39.12], [-4.61, 7.25, 39.12], [-1.98, 3.64, 37.71], [-3.76, 8.99, 37.71], [-0.25, 2.78, 36.3], [-3.71, 4.49, 36.3], [-2.03, 8.13, 36.3], [1.64, 6.28, 36.3], [-1.09, 0.96, 34.97], [0.7, 4.53, 34.95], [-1.97, 3.64, 34.96], [-2.87, 6.31, 34.97], [-4.65, 2.75, 34.95], [-3.76, 8.99, 34.96], [-1.12, 5.37, 33.62], [-2.83, 1.91, 33.61], [-6.47, 3.59, 33.62], [-4.61, 7.25, 33.61], [-1.97, 3.64, 32.19], [-3.76, 8.99, 32.21], [-0.23, 2.79, 30.79], [-3.71, 4.47, 30.79], [-2.04, 8.1, 30.8], [1.65, 6.29, 30.8], [-1.08, 0.98, 29.46], [0.65, 4.58, 29.43], [-1.97, 3.63, 29.43], [-2.86, 6.28, 29.46], [-4.6, 2.67, 29.43], [-3.76, 8.97, 29.48], [-1.18, 5.32, 28.09], [-2.77, 1.94, 28.09], [-6.42, 3.57, 28.14], [-4.65, 7.24, 28.15], [-3.74, 8.96, 26.89]], "relaxed_positions_A": [[-1.81, 3.57, 7.56], [-1.8, 5.35, 8.5], [-3.59, 5.36, 9.44], [-1.8, 3.57, 10.17], [-3.59, 3.56, 11.14], [-3.57, 5.35, 12.14], [-1.78, 3.56, 12.74], [-1.78, 5.35, 13.75], [-3.56, 5.35, 14.79], [-1.78, 3.56, 15.29], [-3.56, 3.56, 16.33], [-3.56, 5.35, 17.37], [-1.78, 3.56, 17.87], [-1.78, 5.35, 18.9], [-3.57, 5.35, 19.92], [-1.79, 3.58, 20.52], [-3.57, 3.6, 21.51], [-3.67, 5.36, 22.5], [-1.96, 3.58, 23.25], [-2.0, 5.35, 24.21], [-3.75, 5.37, 25.13], [-1.81, 7.14, 7.56], [-1.8, 8.92, 8.5], [-3.59, 8.92, 9.44], [-1.8, 7.14, 10.17], [-3.59, 7.13, 11.14], [-3.57, 8.91, 12.14], [-1.78, 7.13, 12.74], [-1.78, 8.91, 13.75], [-3.56, 8.91, 14.79], [-1.78, 7.13, 15.29], [-3.56, 7.13, 16.33], [-3.56, 8.91, 17.37], [-1.78, 7.13, 17.87], [-1.78, 8.91, 18.9], [-3.56, 8.93, 19.91], [-1.8, 7.14, 20.51], [-3.56, 7.14, 21.52], [-3.68, 8.93, 22.46], [-1.93, 7.11, 23.22], [-1.86, 8.93, 24.08], [-3.71, 8.93, 25.0], [-5.37, 3.57, 7.56], [-5.37, 5.35, 8.5], [-0.02, 1.79, 9.44], [-5.37, 3.57, 10.17], [3.54, 7.13, 11.14], [-0.0, 1.78, 12.14], [-5.34, 3.56, 12.74], [-5.35, 5.35, 13.75], [0.0, 1.78, 14.79], [-5.35, 3.56, 15.29], [0.0, 0.0, 16.33], [0.0, 1.78, 17.37], [-5.35, 3.56, 17.87], [-5.35, 5.35, 18.9], [-0.0, 1.81, 19.92], [-5.36, 3.6, 20.51], [-0.0, 0.02, 21.51], [-0.17, 1.8, 22.5], [-5.52, 3.61, 23.21], [-5.51, 5.37, 24.19], [-0.14, 1.8, 25.13], [1.76, 3.57, 7.56], [1.76, 5.35, 8.5], [-0.02, 5.36, 9.44], [1.76, 3.57, 10.17], [-0.02, 3.56, 11.14], [-0.0, 5.35, 12.14], [-5.34, 7.13, 12.74], [1.78, 5.35, 13.75], [0.0, 5.35, 14.79], [1.78, 3.56, 15.29], [0.0, 3.56, 16.33], [0.0, 5.35, 17.37], [1.78, 3.56, 17.87], [1.78, 5.35, 18.9], [-0.0, 5.36, 19.91], [1.78, 3.57, 20.5], [0.01, 3.56, 21.5], [-0.03, 5.35, 22.45], [1.64, 3.55, 23.21], [1.56, 5.36, 24.08], [-0.16, 5.36, 25.04], [1.76, 7.14, 7.56], [-1.8, 1.79, 8.5], [-0.02, 8.92, 9.44], [1.76, 7.14, 10.17], [-0.02, 7.13, 11.14], [-0.0, 8.91, 12.14], [1.78, 7.13, 12.74], [-1.78, 1.78, 13.75], [-3.56, 1.78, 14.79], [1.78, 7.13, 15.29], [0.0, 7.13, 16.33], [-3.56, 1.78, 17.37], [1.78, 7.13, 17.87], [-1.78, 1.78, 18.9], [-3.56, 1.8, 19.91], [1.77, 7.16, 20.51], [-0.0, 7.15, 21.5], [-0.23, 8.94, 22.45], [1.61, 7.18, 23.21], [-1.88, 1.81, 24.19], [-0.15, 8.92, 25.04], [-1.98, 3.63, 48.39], [-0.21, 2.76, 47.25], [-3.74, 4.52, 47.24], [-2.08, 8.14, 47.29], [1.69, 6.26, 47.29], [-1.12, 0.93, 45.93], [0.7, 4.58, 45.92], [-1.98, 3.64, 45.87], [-2.83, 6.34, 45.93], [-4.66, 2.7, 45.92], [-3.76, 8.98, 45.96], [-1.12, 5.36, 44.57], [-2.84, 1.91, 44.57], [-6.46, 3.58, 44.59], [-4.62, 7.25, 44.59], [-1.98, 3.63, 43.16], [-3.76, 8.98, 43.16], [-0.25, 2.78, 41.75], [-3.71, 4.49, 41.75], [-2.03, 8.12, 41.75], [1.64, 6.27, 41.75], [-1.09, 0.96, 40.42], [0.7, 4.52, 40.4], [-1.98, 3.63, 40.41], [-2.87, 6.3, 40.42], [-4.65, 2.74, 40.4], [-3.76, 8.98, 40.41], [-1.12, 5.36, 39.07], [-2.83, 1.9, 39.07], [-6.47, 3.58, 39.07], [-4.61, 7.25, 39.07], [-1.98, 3.63, 37.66], [-3.76, 8.98, 37.66], [-0.25, 2.78, 36.25], [-3.71, 4.49, 36.25], [-2.03, 8.12, 36.25], [1.64, 6.27, 36.25], [-1.09, 0.96, 34.92], [0.7, 4.52, 34.9], [-1.98, 3.63, 34.91], [-2.87, 6.3, 34.92], [-4.65, 2.74, 34.9], [-3.76, 8.98, 34.91], [-1.12, 5.36, 33.57], [-2.83, 1.9, 33.57], [-6.47, 3.58, 33.57], [-4.61, 7.25, 33.57], [-1.97, 3.63, 32.15], [-3.76, 8.98, 32.18], [-0.23, 2.81, 30.75], [-3.72, 4.46, 30.75], [-2.04, 8.09, 30.77], [1.65, 6.3, 30.77], [-1.08, 0.98, 29.43], [0.64, 4.61, 29.41], [-1.98, 3.64, 29.39], [-2.87, 6.29, 29.43], [-4.59, 2.66, 29.42], [-3.76, 8.98, 29.45], [-1.19, 5.34, 28.04], [-2.77, 1.93, 28.05], [-6.41, 3.58, 28.12], [-4.67, 7.24, 28.12], [-3.74, 8.97, 26.89]], "largest_force_eV_per_A": 0.045}, "notes_on_the_results": {"warnings": ["Cu₃VSe₄'s bare levels, and so the dipole, are those of its partly filled plane, and may be far from a real surface's. So may the line-up, where the crystals hardly bond.", "Alone, the slab of Cu₃VSe₄ has rearranged, moving an atom of Cu by 3.9 Å. Its bare levels are that slab's, and the work is measured against it.", "The joined cell is the search's own, and wasn't started again from the lower bare film, so it may not be the lowest. A lower one would have a higher work, and could have another line-up and dipole.", "The comparison with measurements had each search's own bare slabs and joined cell, so it doesn't test a work that is found this way."], "why_null": "Values of valence_offset_eV, conduction_offset_eV, interface_dipole_eV and alignment that aren't known to be sound are left out."}, "run_times": ["structure search with the learned potential PET-MAD and D3 (169 atoms): 295 s on 16 vCPUs (Intel Xeon).", "r²SCAN+rVV10 potentials and edges of a bulk crystal in our DFT code, 2 runs (6 to 8 atoms): 4 to 6 s each on 16 vCPUs (AMD EPYC, Intel Xeon).", "HSE06 band edges of a bulk crystal in our DFT code, 2 runs (6 to 8 atoms): 7 to 11 s each on 16 vCPUs (AMD EPYC, Intel Xeon).", "r²SCAN+rVV10 relaxation of a slab in our DFT code, 3 runs (64 to 169 atoms): 42 to 488 s each on 16 vCPUs (AMD EPYC, Intel Xeon).", "r²SCAN+rVV10 single point of a slab in our DFT code, 3 runs (64 to 169 atoms): 107 to 476 s each on 16 vCPUs (AMD EPYC, Intel Xeon).", "r²SCAN+rVV10 relaxation of the film that starts from the table's slab in our DFT code (64 atoms): 90 s on 16 vCPUs (Intel Xeon).", "r²SCAN+rVV10 single point of the film that starts from the table's slab in our DFT code (64 atoms): 162 s on 16 vCPUs (Intel Xeon).", "HSE06 band edges of HfO₂, at listed points and over the zone, in our DFT code (6 atoms): 7 s on 16 vCPUs (AMD EPYC).", "HSE06 band edges of Cu₃VSe₄, at listed points and over the zone, in our DFT code (8 atoms): 19 s on 16 vCPUs (AMD EPYC)."]}